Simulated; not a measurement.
{"material": "amorphous Ge₂₈Se₅₅.₄Te₁₆.₆", "family": "chalcogenide glasses", "design": {"Ge": 28, "As": 0, "Sb": 0, "Si": 0, "Ga": 0, "chalcogens": {"Se": 77, "Te": 23}}, "nominal_atomic_percent": {"Ge": 28, "Se": 55.44, "Te": 16.56}, "method": "One small cell of this glass, which a learned potential quenched from the melt. r²SCAN-D3 in the DFT code relaxed the atoms without spin, in a cell whose volume the potential had set, and HSE06 was run on the result. A gap lies between a cell's highest filled and lowest empty levels at Γ. The gap without tail states leaves about four orbitals per hundred atoms out of each band. The formation energy is from the elements' crystals, with no correction. The quench is many orders of magnitude faster than any real melt's, and the glass has no hydrogen or pores, so a deposited film may be denser or lighter. This composition may crystallise or unmix when it is really melted. In tests r²SCAN-D3 lowered the potential's resting cells by 20 to 75 meV/atom, so the potential's structures are approximate.", "check_against_measurements": "None of these values has been checked against measurements.", "atoms_in_the_cell": {"Ge": 22, "Se": 44, "Te": 13}, "shows_crystalline_order": false, "formation_energy_ev_per_atom": -0.114, "r2scan_gap_ev": 0.942, "r2scan_gap_without_tail_states_ev": 1.409, "hse06_gap_ev": 1.389, "hse06_gap_without_tail_states_ev": 1.884, "relaxation": {"converged": true, "steps": 13, "energy_change_ev": -2.596, "largest_force_left_ev_per_angstrom": 0.055}, "structure_from_the_learned_potential": {"cubic_cell_side_angstrom": 13.795, "positions_angstrom": {"Ge": [[7.14, 5.019, 8.434], [1.94, 1.807, 9.103], [10.702, 1.82, 12.365], [6.858, 6.625, 11.7], [8.996, 0.183, 9.97], [13.646, 7.222, 9.744], [4.308, 0.904, 3.713], [0.55, 10.125, 11.446], [3.74, 3.204, 1.159], [10.035, 1.03, 3.481], [10.674, 4.518, 3.107], [2.47, 1.616, 12.688], [8.822, 0.849, 1.115], [10.962, 13.465, 6.765], [9.556, 12.01, 13.11], [0.128, 12.279, 9.005], [3.149, 5.012, 7.536], [9.864, 3.044, 6.405], [9.338, 4.413, 13.608], [3.671, 4.463, 4.233], [7.295, 7.527, 8.229], [3.075, 11.499, 4.368]], "Se": [[5.341, 3.772, 7.135], [11.896, 1.877, 6.848], [8.495, 10.317, 5.934], [8.737, 13.4, 7.602], [9.297, 11.666, 10.811], [1.218, 3.728, 7.92], [2.531, 6.076, 5.513], [4.299, 12.107, 6.321], [9.034, 6.575, 12.68], [8.378, 1.898, 4.96], [7.623, 12.63, 0.51], [5.93, 4.575, 4.963], [0.743, 11.351, 4.886], [11.908, 2.512, 3.092], [4.286, 1.579, 9.305], [4.107, 3.336, 12.624], [0.712, 1.95, 11.143], [11.104, 13.772, 0.115], [11.625, 3.83, 13.211], [8.997, 3.53, 8.562], [1.075, 0.148, 7.626], [11.962, 11.563, 7.873], [6.378, 4.571, 10.645], [10.527, 9.938, 13.786], [1.653, 2.04, 1.076], [2.64, 2.335, 4.616], [11.261, 1.177, 10.195], [5.673, 0.044, 5.474], [12.042, 5.717, 8.845], [3.427, 12.865, 2.47], [3.425, 9.244, 3.696], [6.916, 8.563, 10.342], [8.335, 2.359, 12.671], [5.62, 2.058, 2.104], [8.548, 4.4, 2.057], [1.678, 6.206, 10.892], [13.538, 12.358, 11.373], [10.173, 5.201, 5.363], [5.101, 7.004, 13.289], [5.434, 8.19, 6.877], [12.478, 8.665, 11.229], [10.917, 12.828, 4.45], [3.496, 5.357, 2.066], [0.48, 8.406, 7.785]], "Te": [[9.151, 9.515, 2.104], [4.334, 9.326, 12.518], [11.219, 8.418, 3.6], [12.01, 6.402, 1.908], [4.088, 12.883, 9.991], [12.582, 6.585, 6.505], [2.004, 10.278, 9.149], [3.633, 13.064, 12.685], [0.831, 9.0, 3.869], [1.817, 9.461, 13.629], [6.658, 9.003, 4.746], [3.598, 6.855, 9.314], [9.543, 8.593, 7.453]]}}, "structure_relaxed_by_dft": {"cubic_cell_side_angstrom": 13.795, "positions_angstrom": {"Ge": [[7.202, 5.102, 8.44], [1.973, 1.959, 9.236], [10.579, 1.939, 12.288], [6.79, 6.797, 11.58], [8.906, 0.11, 10.135], [13.295, 7.329, 9.438], [4.483, 0.813, 3.788], [0.612, 10.068, 11.361], [3.768, 3.145, 1.221], [9.926, 0.643, 3.442], [10.497, 4.458, 3.056], [2.597, 1.533, 12.788], [8.638, 0.766, 1.207], [11.035, 13.481, 6.896], [9.603, 11.919, 13.107], [0.27, 12.285, 9.145], [3.153, 5.19, 7.71], [9.729, 2.931, 6.326], [9.277, 4.565, 13.369], [3.68, 4.393, 4.368], [7.308, 7.606, 8.025], [3.139, 11.298, 4.335]], "Se": [[5.364, 3.896, 7.194], [11.835, 1.962, 6.879], [8.489, 10.24, 5.696], [8.847, 13.314, 7.734], [9.58, 11.6, 10.834], [1.298, 3.754, 7.847], [2.57, 6.06, 5.595], [4.061, 12.314, 6.289], [9.088, 6.647, 12.202], [8.311, 1.768, 4.836], [7.656, 12.355, 0.559], [5.964, 4.57, 5.017], [0.853, 11.146, 4.959], [11.622, 2.408, 3.003], [4.317, 1.766, 9.462], [4.159, 3.364, 12.724], [0.822, 1.975, 11.316], [10.894, 0.119, 0.134], [11.572, 3.96, 13.126], [8.845, 3.404, 8.496], [0.959, 0.329, 7.843], [12.141, 11.62, 7.956], [6.231, 4.723, 10.552], [10.668, 9.977, 0.166], [1.752, 1.896, 1.183], [2.783, 2.218, 4.764], [11.177, 1.273, 10.174], [5.859, 13.634, 5.482], [11.497, 6.019, 8.555], [3.623, 12.774, 2.544], [3.534, 9.058, 3.739], [6.522, 8.587, 10.07], [8.291, 2.637, 12.336], [5.682, 2.037, 2.16], [8.469, 4.74, 1.827], [1.061, 6.064, 10.782], [13.769, 12.37, 11.508], [9.894, 5.093, 5.314], [5.331, 7.176, 13.429], [5.586, 8.269, 6.565], [12.336, 8.965, 10.834], [11.16, 12.761, 4.66], [3.526, 5.272, 2.197], [0.427, 8.117, 7.407]], "Te": [[9.522, 10.063, 2.471], [4.383, 9.584, 13.121], [11.275, 8.346, 3.908], [12.151, 6.343, 2.236], [3.972, 13.009, 9.951], [12.698, 6.294, 6.255], [2.059, 10.305, 9.167], [4.059, 13.141, 12.694], [0.823, 8.852, 3.797], [1.74, 9.254, 13.586], [7.005, 8.639, 4.391], [3.232, 6.791, 9.791], [9.616, 8.558, 7.311]]}}, "run_times": ["a learned potential's quench at 0.5 K/ps in LAMMPS, 4 melts to a run, 4 runs (399 to 401 atoms): 6,117 to 7,399 s each on 4 vCPUs (AMD EPYC).", "a learned potential's quench of 6 small cells in LAMMPS (79 atoms): 353 s on 4 vCPUs (AMD EPYC).", "r²SCAN-D3 relaxation, 6 runs (78 to 79 atoms): 143 to 469 s each on 16 vCPUs (Intel Xeon).", "r²SCAN-D3 single point, 6 runs (78 to 79 atoms): 12 to 25 s each on 16 vCPUs (Intel Xeon).", "HSE06 single point, 6 runs (78 to 79 atoms): 40 to 121 s each on 16 vCPUs (Intel Xeon)."]}